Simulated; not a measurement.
{"series": "Adsorption of Si2Cl6 on the Cl-ended (100) faces of Si and Ge", "what_changes": "the share of Ge", "about": "These values are gathered from the members' own records, and the series may have further members that aren't given here. A pair of members is compared in the methods that have both. The methods disagree on it if two put it in opposite orders, each by more than any stated margin, and it's otherwise too close to tell if one is within that margin. Signs are counted likewise. A percentage is null where the mean size is within the margin. Agreement between methods doesn't show that they're right.", "quantities": [{"quantity": "adsorption energy, in eV", "methods_and_checks": ["Plane-wave PAW DFT, with one adsorbate in a periodic slab's cell. A learned potential proposed the poses, r²SCAN+rVV10 relaxed the best, and the other functionals took its lowest structure, which they relaxed again on metals and left as it was elsewhere, so another form may be lower in them. Each value is for the lowest structure found in which the adsorbate stays whole, counted from the clean slab and the free adsorbate, and is negative for binding. A member that reacted in every start, or in effect in its lowest structure, is missing. Reactions weren't searched for and no barrier was calculated, so a member with no remark on a lower product may be only metastable too. Members can also differ in their cell, as each one's coverage shows, and unlike surfaces in their slab's thickness and in how fully they're ended."], "members": [{"member": "Si(100)-(2×1), with one Cl on each dimer atom", "note": "0.8 per nm²; no bond to the surface; its class is unchecked against measurements", "r²SCAN+rVV10": -0.41, "rev-vdW-DF2": -0.36, "RPBE-D3": -0.34, "HSE06-D3": -0.51, "ωB97M-V": -0.49}, {"member": "Si₀.₅Ge₀.₅(100)-(2×1), with one Cl on each dimer atom", "note": "0.8 per nm²; no bond to the surface; its class is unchecked against measurements", "r²SCAN+rVV10": -0.42, "rev-vdW-DF2": -0.37, "RPBE-D3": -0.34, "HSE06-D3": -0.52, "ωB97M-V": -0.5}, {"member": "Ge(100)-(2×1), with one Cl on each dimer atom", "note": "0.8 per nm²; no bond to the surface; its class is unchecked against measurements", "r²SCAN+rVV10": -0.39, "rev-vdW-DF2": -0.34, "RPBE-D3": -0.32, "HSE06-D3": -0.5, "ωB97M-V": -0.46}], "agreement": {"margin": 0.05, "all methods": {"on_each_member's_sign": {"agree": 3, "disagree": 0}, "on_each_pair's_order": {"agree": 0, "disagree": 0, "too_close_to_tell": 3}}, "rev-vdW-DF2 against r²SCAN+rVV10": {"on_each_member's_sign": {"agree": 3, "disagree": 0}, "on_each_pair's_order": {"agree": 0, "disagree": 0, "too_close_to_tell": 3}, "mean_difference": 0.05, "mean_absolute_difference_as_percent_of_the_mean_size": 12.3, "mean_absolute_difference_in_changes_between_members_as_percent_of_their_mean_size": null}, "RPBE-D3 against r²SCAN+rVV10": {"on_each_member's_sign": {"agree": 3, "disagree": 0}, "on_each_pair's_order": {"agree": 0, "disagree": 0, "too_close_to_tell": 3}, "mean_difference": 0.0733, "mean_absolute_difference_as_percent_of_the_mean_size": 18.0, "mean_absolute_difference_in_changes_between_members_as_percent_of_their_mean_size": null}, "HSE06-D3 against r²SCAN+rVV10": {"on_each_member's_sign": {"agree": 3, "disagree": 0}, "on_each_pair's_order": {"agree": 0, "disagree": 0, "too_close_to_tell": 3}, "mean_difference": -0.103, "mean_absolute_difference_as_percent_of_the_mean_size": 25.4, "mean_absolute_difference_in_changes_between_members_as_percent_of_their_mean_size": null}, "ωB97M-V against r²SCAN+rVV10": {"on_each_member's_sign": {"agree": 3, "disagree": 0}, "on_each_pair's_order": {"agree": 0, "disagree": 0, "too_close_to_tell": 3}, "mean_difference": -0.0767, "mean_absolute_difference_as_percent_of_the_mean_size": 18.9, "mean_absolute_difference_in_changes_between_members_as_percent_of_their_mean_size": null}}}]}